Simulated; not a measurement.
{"formula": "ZrTa4S8", "space_group": "P6_3/mmc", "property": "plasma frequency and Fermi velocity", "method": {"name": "r²SCAN", "program": "The DFT code and BoltzTraP2 26.3.1", "known_error": "In our tests on 28 metals, its plasma frequencies missed the measured ones by 13% in the median and were mostly too high, most of all in the magnets Fe and FeSn, at 1.7 and 2.6 times the measured."}, "notes": ["BoltzTraP2 interpolated the bands from 96 irreducible k-points. The sums over the Fermi surface are at 300 K, without spin–orbit coupling. The plasma frequency is Drude's, unscreened. All electrons are taken to have one mean free path λ, which isn't calculated. Correlations that make electrons heavier are left out."], "caution": "Some of these results are doubtful; see the notes after them.", "structure": {"cell": {"a": 6.655, "c": 12.955}, "sites": [["Zr", "2a", 0, 0, 0], ["Ta", "2b", 0, 0, 0.25], ["Ta", "6h", 0.4943, 0.9886, 0.25], ["S", "4f", "1/3", "2/3", 0.1264], ["S", "12k", 0.1686, 0.3372, 0.6288]], "relaxed_in": "r²SCAN", "starting_structure": "a guess, made by putting other elements into another crystal's structure, and relaxing or resizing it with learned potentials"}, "values": {"plasma_frequency_eV": 0.49, "rms_fermi_velocity_1e5_m_per_s": 1.59, "resistivity_times_mean_free_path_1e-16_ohm_m2": 450, "lowest_plasma_frequency_eV": 0.49, "highest_plasma_frequency_eV": 0.51, "resistivity_times_mean_free_path_along_best_axis_1e-16_ohm_m2": 391, "resistivity_times_mean_free_path_along_worst_axis_1e-16_ohm_m2": 486}, "ground_state": {"method": "r²SCAN", "program": "dft", "energy_above_hull_meV_per_atom": 0, "magnetic_order": "none"}, "notes_on_the_results": {"notes": ["The plasma frequency is 0.49 eV in the ab plane and 0.51 along c, with a root mean square of 0.49. On their own k-mesh, these sums have 0.070 states per eV and atom at the Fermi level.", "The resistivity times λ is 486 × 10⁻¹⁶ Ω m² in the ab plane and 391 along c, with a harmonic mean of 450.", "In this method it has few carriers, whose number rests on a slight overlap of the bands, so these figures are only rough.", "The remaining notes are on the crystal's structure and ground state.", "The ground state's bands, in r²SCAN, touch or overlap only slightly, and that functional can close a real gap.", "Spin–orbit coupling takes the ground state's density of states at the Fermi level from 0.08 to 0.06 per eV per atom."]}, "run_times": {"this_property": ["r²SCAN single point with band energies, 5 runs (26 atoms, 108 k-points): from 30 s (bands at 24 k-points) to 91 s (bands at 320 k-points) on 16 vCPUs (Intel Xeon), summing to 4.7 min.", "BoltzTraP2, band interpolation and Boltzmann transport, 3 runs (26 atoms, 6 bands): from 2 s (24 irreducible k-points) to 3 s (42 irreducible k-points) on 4 vCPUs (AMD EPYC), summing to 7 s.", "Together these used 75 vCPU-minutes."]}}